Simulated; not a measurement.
{"material": "F-43m CdTe(110) on R-3m KPrO₂(0001)", "family": "junctions of semiconductors and insulators", "design": {"substrate": "KPrO2", "film": "CdTe", "fit": 1}, "method": "One abrupt interface between two stoichiometric slabs in vacuum, at 0 K, with the film strained to the substrate. Indices are on the axes of each space group's standard setting. Each crystal was relaxed beforehand in r²SCAN+rVV10 in VASP. The learned potential PET-MAD ranked its faces and endings, and with D3 chose the arrangement, and but for magnetic metals and some other magnets set the film's thinning and inner displacements and each slab's far face, which DFT holds as they are. r²SCAN+rVV10 in our DFT code (PAW, 480 eV, dipole correction) relaxed up to 6 Å on each side of the interface, and the same atoms of each slab alone, for up to three pairs of endings. The values are those of the pair with the highest work of separation less the cost of its two cuts, which is the potential's less what the bare slabs gain in DFT. Band edges are those of the unstrained bulk crystals in HSE06, plus any spin–orbit shift from r²SCAN in VASP, lined up by the atoms' potentials in each slab's middle, and followed to the interface along any field there.", "check_against_measurements": {"summary": "The valence offsets were compared with published measurements on 103 pairs, whatever face was measured, and the conduction offsets on 40, many of them derived from measured gaps. They were 0.91 and 0.93 eV off (root mean square). Half of the valence offsets were within 0.38 eV, but 19 missed by over 1 eV, and the worst by 3.9 eV. Sorted afterwards, those with a face that is said to be made neutral by a partly filled plane, or with a warning of a field, did no better than predicting no change, and those with a gap of over 6 eV were about 1.2 eV off. The work and the dipole are unchecked. About a fifth of the library was added after this comparison: most of its magnets, ordered alloys and semimetals, every crystal of over 24 atoms, and those with Pr, Nd or a noble gas.", "properties": {"valence offset": {"bar": "missed, with a mean error in a change of 0.92 eV, against a bar of 0.35 and 1.76 for predicting no change", "least_change_taken_as_resolved": "0.95 eV"}, "conduction offset": {"bar": "missed, with a mean error in a change of 0.70 eV, against a bar of 0.35 and 1.42 for predicting no change", "least_change_taken_as_resolved": "0.95 eV"}}}, "known_limit": "Our DFT code often warns that a k-mesh, which is shifted off Γ, lacks the crystal's symmetry. For 107 bulk crystals with that warning, the HSE06 gaps were within 0.1 eV of VASP's. Its effect on the slabs is untested.", "warnings": ["The 4f electrons of Pr are held in the core, as for a trivalent atom, by pslibrary's PAW files with an added f projector that was set by agreement with VASP.", "In real KPrO₂, 4f levels can lie inside this gap, which may then be narrower by over 1 eV, with a higher valence edge, and neither code has them.", "Nothing tests how far the two crystals would react in time, or whether this interface could be grown. Other faces, endings or oxygen contents can give very different values."], "caution": "Some of these results are doubtful; see the notes after them.", "substrate": {"formula": "KPrO2", "space_group": "R-3m", "lattice_lengths_A": [3.647, 3.647, 18.618], "face": "(0001)", "cells_in_the_ending": 2, "outer_planes_before_relaxing": "K, O₂ at 1.9 Å", "on_the_relaxed_bare_face": "each element's outermost atom lies at a depth of 0.0 Å for K, 1.5 Å for O and 2.7 Å for Pr", "hse06_gap_eV": 5.02, "r2scan_rvv10_gap_without_spin_orbit_coupling_eV": 4.01, "spin_orbit_coupling_included": true, "bare_ionisation_energy_eV": 2.58, "bare_electron_affinity_eV": -2.44}, "film": {"formula": "CdTe", "space_group": "F-43m", "lattice_lengths_A": [6.527, 6.527, 6.527], "face": "(110)", "cells_in_the_ending": 1, "outer_planes_before_relaxing": "CdTe, CdTe at 2.3 Å", "on_the_relaxed_bare_face": "each element's outermost atom lies at a depth of 0.0 Å for Te and 0.8 Å for Cd", "note": "The lattice lengths are the unstrained crystal's, and the bare levels the strained film's.", "hse06_gap_eV": 1.29, "r2scan_rvv10_gap_without_spin_orbit_coupling_eV": 1.17, "spin_orbit_coupling_included": true, "bare_ionisation_energy_eV": 5.39, "bare_electron_affinity_eV": 4.1}, "fit": "4 cells of CdTe(110) on 10 of KPrO₂(0001), with [001] along [1-100], in 115.2 Å² and 200 atoms; the film is strained by −1.2% and −3.2% in the plane and +2.6% along its normal", "values": {"valence_offset_eV": -0.59, "conduction_offset_eV": -4.32, "work_of_separation_J_per_m2": 0.32, "shortest_distance_across_A": 3.25, "interface_dipole_eV": 2.22, "alignment": "staggered (type II), with the lower conduction edge in CdTe and the higher valence edge in KPrO₂"}, "standard_errors": {"valence_offset_eV": 0.2, "conduction_offset_eV": 0.2, "interface_dipole_eV": 0.2}, "definitions": {"valence_offset_eV": "The film's valence edge less the substrate's.", "conduction_offset_eV": "The film's conduction edge less the substrate's.", "work_of_separation_J_per_m2": "The energy to part the interface into two relaxed slabs, with the film still strained.", "shortest_distance_across_A": "The shortest distance between an atom of the substrate and one of the film.", "interface_dipole_eV": "How far joining raises the film's levels against the substrate's, from where a common vacuum level puts them.", "standard_errors": "Rough allowances for tied endings, a field in a slab, charge in r²SCAN's bands or a semimetal's gap on the k-mesh. They aren't statistical, and leave out the method's own error."}, "search": ["the learned potential PET-MAD, with D3's dispersion, relaxed 32 placings, and has a work of separation of 0.59 J/m² for this one", "KPrO₂(0001) is made neutral by a partly filled outer plane, and ends, before relaxing and in 2 cells of its face, in K, O₂ at 1.9 Å", "CdTe ends, before relaxing and in one cell of its face, in CdTe, CdTe at 2.3 Å", "the potential has no spin, and was given La in place of Pr"], "other_endings": [], "bonding": "shortest distance across 3.25 Å (Te–O, the film's atom first); contacts within 1.17 times their covalent radii and 0.7 Å of both atoms' shortest: Te–K 8.7 per nm² at 3.33–3.92 Å, Cd–K 4.3 per nm² at 3.43–3.74 Å", "structure": {"cell_A": [[-5.471, -3.158, 0.0], [9.118, -15.792, 0.0], [0.0, 0.0, 56.0]], "symbols": "K O O Pr Pr O O K K O O Pr Pr O O K K O O Pr Pr O O K K O O Pr Pr O O K K O O Pr Pr O O K K O O Pr Pr O O K K O O Pr Pr O O K K O O Pr Pr O O K K O O Pr Pr O O K K O O Pr Pr O O K K O O Pr Pr O O K K O O Pr Pr O O K K O O Pr Pr O O K K O O Pr Pr O O K K O O Pr Pr O O K Cd Te Cd Te Cd Te Cd Te Cd Te Cd Te Cd Te Cd Te Cd Te Cd Te Cd Te Cd Te Cd Te Cd Te Cd Te Cd Te Cd Te Cd Te Cd Te Cd Te Cd Te Cd Te Cd Te Cd Te Cd Te Cd Te Cd Te Cd Te Cd Te Cd Te Cd Te Cd Te Cd Te Cd Te Cd Te Cd Te Cd Te Cd Te Cd Te Cd Te", "substrate_atoms": 120, "positions_from_the_learned_potential_A": [[3.47, -12.74, 7.25], [1.88, -13.65, 9.02], [5.36, -13.75, 8.83], [5.47, -11.58, 9.98], [3.63, -14.74, 10.24], [3.69, -12.61, 11.4], [7.23, -12.67, 11.31], [5.47, -13.69, 13.22], [1.82, -13.69, 13.22], [3.65, -14.74, 15.11], [5.47, -11.58, 15.11], [1.82, -15.79, 16.33], [3.65, -12.63, 16.33], [5.47, -13.69, 17.54], [1.82, -13.69, 17.54], [5.47, -11.58, 19.43], [3.65, -14.74, 19.43], [3.59, -12.66, 21.19], [1.88, -15.76, 21.29], [1.8, -13.69, 22.63], [5.47, -13.69, 22.39], [5.4, -11.63, 23.54], [3.73, -14.69, 23.75], [3.74, -12.57, 25.42], [1.65, -9.58, 7.25], [0.06, -10.49, 9.02], [3.54, -10.59, 8.83], [3.65, -8.42, 9.98], [1.81, -11.59, 10.24], [1.86, -9.45, 11.4], [5.41, -9.51, 11.31], [3.65, -10.53, 13.22], [-0.0, -10.53, 13.22], [1.82, -11.58, 15.11], [3.65, -8.42, 15.11], [-0.0, -12.63, 16.33], [1.82, -9.48, 16.33], [3.65, -10.53, 17.54], [-0.0, -10.53, 17.54], [3.65, -8.42, 19.43], [1.82, -11.58, 19.43], [1.78, -9.49, 21.19], [0.06, -12.59, 21.29], [-0.0, -10.52, 22.65], [3.65, -10.52, 22.38], [3.6, -8.46, 23.56], [1.93, -11.51, 23.75], [2.05, -9.34, 25.44], [-0.17, -6.42, 7.25], [-1.77, -7.34, 9.02], [1.71, -7.43, 8.83], [1.82, -5.26, 9.98], [-0.02, -8.43, 10.24], [0.04, -6.29, 11.4], [3.58, -6.35, 11.31], [1.82, -7.37, 13.22], [-1.82, -7.37, 13.22], [-0.0, -8.42, 15.11], [1.82, -5.26, 15.11], [-1.82, -9.48, 16.33], [-0.0, -6.32, 16.33], [1.82, -7.37, 17.54], [-1.82, -7.37, 17.54], [1.82, -5.26, 19.43], [-0.0, -8.42, 19.43], [-0.03, -6.33, 21.2], [-1.75, -9.43, 21.3], [-1.81, -7.36, 22.67], [1.84, -7.36, 22.38], [1.78, -5.28, 23.56], [0.13, -8.34, 23.76], [0.32, -6.11, 25.47], [-2.0, -3.26, 7.25], [-3.59, -4.18, 9.02], [-0.11, -4.27, 8.83], [0.0, -2.1, 9.98], [-1.84, -5.27, 10.24], [-1.78, -3.13, 11.4], [1.76, -3.19, 11.31], [-0.0, -4.21, 13.22], [-3.65, -4.21, 13.22], [-1.82, -5.26, 15.11], [-0.0, -2.11, 15.11], [-3.65, -6.32, 16.33], [-1.82, -3.16, 16.33], [-0.0, -4.21, 17.54], [-3.65, -4.21, 17.54], [-0.0, -2.11, 19.43], [-1.82, -5.26, 19.43], [-1.86, -3.18, 21.19], [-3.58, -6.27, 21.3], [-3.65, -4.22, 22.64], [0.02, -4.2, 22.37], [-0.06, -2.13, 23.55], [-1.69, -5.19, 23.75], [-1.61, -3.05, 25.43], [5.3, -15.89, 7.25], [3.7, -16.81, 9.02], [7.18, -16.91, 8.83], [7.29, -14.74, 9.98], [5.46, -17.9, 10.24], [5.51, -15.77, 11.4], [-0.06, -0.04, 11.31], [7.29, -16.84, 13.22], [3.65, -16.84, 13.22], [5.47, -17.9, 15.11], [7.29, -14.74, 15.11], [3.65, -18.95, 16.33], [5.47, -15.79, 16.33], [7.29, -16.84, 17.54], [3.65, -16.84, 17.54], [7.29, -14.74, 19.43], [5.47, -17.9, 19.43], [5.42, -15.82, 21.2], [3.71, -18.91, 21.29], [3.63, -16.86, 22.63], [-1.82, -1.05, 22.39], [7.21, -14.78, 23.54], [-3.55, -2.06, 23.75], [5.55, -15.75, 25.42], [4.5, -11.47, 47.92], [2.21, -10.16, 48.75], [1.11, -10.79, 46.26], [0.82, -13.6, 46.09], [4.9, -11.23, 43.8], [2.35, -10.08, 43.79], [1.03, -10.84, 41.43], [0.76, -13.63, 41.43], [4.9, -11.23, 39.06], [2.35, -10.08, 39.06], [1.03, -10.84, 36.69], [0.76, -13.63, 36.69], [4.9, -11.23, 34.33], [2.35, -10.08, 34.32], [1.03, -10.84, 31.96], [0.76, -13.63, 31.96], [4.98, -11.22, 29.56], [2.38, -10.06, 29.6], [0.42, -11.21, 28.07], [6.05, -10.56, 26.99], [6.78, -15.42, 47.92], [4.49, -14.11, 48.75], [3.39, -14.74, 46.26], [3.09, -17.54, 46.09], [7.18, -15.18, 43.8], [4.63, -14.02, 43.79], [3.31, -14.79, 41.43], [3.03, -17.58, 41.43], [7.18, -15.18, 39.06], [4.63, -14.02, 39.06], [3.31, -14.79, 36.69], [3.03, -17.58, 36.69], [7.18, -15.18, 34.33], [4.63, -14.02, 34.32], [3.31, -14.79, 31.96], [3.03, -17.58, 31.96], [7.26, -15.17, 29.57], [4.65, -14.04, 29.58], [2.69, -15.17, 28.03], [8.35, -14.56, 26.99], [-0.06, -3.58, 47.92], [-2.35, -2.27, 48.75], [-3.45, -2.9, 46.26], [-3.74, -5.7, 46.09], [0.35, -3.34, 43.8], [-2.21, -2.18, 43.79], [-3.53, -2.94, 41.43], [-3.8, -5.73, 41.43], [0.35, -3.34, 39.06], [-2.21, -2.18, 39.06], [-3.53, -2.94, 36.69], [-3.8, -5.73, 36.69], [0.35, -3.34, 34.33], [-2.21, -2.18, 34.32], [-3.53, -2.94, 31.96], [-3.8, -5.73, 31.96], [0.47, -3.29, 29.52], [-2.15, -2.2, 29.59], [-4.12, -3.32, 28.04], [-3.9, -5.84, 26.93], [2.22, -7.52, 47.92], [-0.07, -6.21, 48.75], [-1.17, -6.85, 46.26], [-1.46, -9.65, 46.09], [2.62, -7.29, 43.8], [0.07, -6.13, 43.79], [-1.25, -6.89, 41.43], [-1.52, -9.68, 41.43], [2.62, -7.29, 39.06], [0.07, -6.13, 39.06], [-1.25, -6.89, 36.69], [-1.52, -9.68, 36.69], [2.62, -7.29, 34.33], [0.07, -6.13, 34.32], [-1.25, -6.89, 31.96], [-1.52, -9.68, 31.96], [2.73, -7.24, 29.54], [0.13, -6.11, 29.61], [-1.83, -7.26, 28.08], [3.81, -6.61, 26.95]], "relaxed_positions_A": [[3.47, -12.74, 7.25], [1.88, -13.65, 9.02], [5.36, -13.75, 8.83], [5.47, -11.58, 9.98], [3.63, -14.74, 10.24], [3.69, -12.61, 11.4], [7.23, -12.67, 11.31], [5.47, -13.69, 13.22], [1.82, -13.69, 13.22], [3.65, -14.74, 15.11], [5.47, -11.58, 15.11], [1.82, -15.79, 16.33], [3.65, -12.63, 16.33], [5.47, -13.69, 17.54], [1.82, -13.69, 17.54], [5.47, -11.58, 19.43], [3.65, -14.74, 19.43], [3.61, -12.66, 21.29], [1.87, -15.76, 21.37], [1.81, -13.69, 22.65], [5.48, -13.68, 22.45], [5.4, -11.62, 23.67], [3.73, -14.69, 23.83], [3.72, -12.59, 25.38], [1.65, -9.58, 7.25], [0.06, -10.49, 9.02], [3.54, -10.59, 8.83], [3.65, -8.42, 9.98], [1.81, -11.59, 10.24], [1.86, -9.45, 11.4], [5.41, -9.51, 11.31], [3.65, -10.53, 13.22], [0.0, -10.53, 13.22], [1.82, -11.58, 15.11], [3.65, -8.42, 15.11], [0.0, -12.63, 16.33], [1.82, -9.48, 16.33], [3.65, -10.53, 17.54], [0.0, -10.53, 17.54], [3.65, -8.42, 19.43], [1.82, -11.58, 19.43], [1.79, -9.49, 21.28], [0.06, -12.6, 21.37], [0.0, -10.52, 22.67], [3.66, -10.52, 22.44], [3.6, -8.45, 23.66], [1.93, -11.52, 23.82], [2.02, -9.37, 25.41], [-0.17, -6.42, 7.25], [-1.77, -7.34, 9.02], [1.71, -7.43, 8.83], [1.82, -5.26, 9.98], [-0.02, -8.43, 10.24], [0.04, -6.29, 11.4], [3.58, -6.35, 11.31], [1.82, -7.37, 13.22], [-1.82, -7.37, 13.22], [0.0, -8.42, 15.11], [1.82, -5.26, 15.11], [-1.82, -9.48, 16.33], [0.0, -6.32, 16.33], [1.82, -7.37, 17.54], [-1.82, -7.37, 17.54], [1.82, -5.26, 19.43], [0.0, -8.42, 19.43], [-0.03, -6.33, 21.28], [-1.75, -9.43, 21.37], [-1.81, -7.36, 22.67], [1.85, -7.35, 22.44], [1.78, -5.29, 23.66], [0.12, -8.35, 23.83], [0.24, -6.17, 25.42], [-2.0, -3.26, 7.25], [-3.59, -4.18, 9.02], [-0.11, -4.27, 8.83], [0.0, -2.1, 9.98], [-1.84, -5.27, 10.24], [-1.78, -3.13, 11.4], [1.76, -3.19, 11.31], [0.0, -4.21, 13.22], [-3.65, -4.21, 13.22], [-1.82, -5.26, 15.11], [0.0, -2.11, 15.11], [-3.65, -6.32, 16.33], [-1.82, -3.16, 16.33], [0.0, -4.21, 17.54], [-3.65, -4.21, 17.54], [0.0, -2.11, 19.43], [-1.82, -5.26, 19.43], [-1.86, -3.18, 21.28], [-3.58, -6.28, 21.37], [-3.65, -4.21, 22.66], [0.02, -4.2, 22.43], [-0.05, -2.13, 23.67], [-1.7, -5.19, 23.83], [-1.66, -3.05, 25.4], [5.3, -15.89, 7.25], [3.7, -16.81, 9.02], [7.18, -16.91, 8.83], [7.29, -14.74, 9.98], [5.46, -17.9, 10.24], [5.51, -15.77, 11.4], [-0.06, -0.04, 11.31], [7.29, -16.84, 13.22], [3.65, -16.84, 13.22], [5.47, -17.9, 15.11], [7.29, -14.74, 15.11], [3.65, -18.95, 16.33], [5.47, -15.79, 16.33], [7.29, -16.84, 17.54], [3.65, -16.84, 17.54], [7.29, -14.74, 19.43], [5.47, -17.9, 19.43], [5.43, -15.81, 21.29], [3.7, -18.92, 21.37], [3.63, -16.86, 22.65], [-1.81, -1.05, 22.44], [7.22, -14.78, 23.67], [-3.55, -2.05, 23.82], [5.52, -15.76, 25.38], [4.46, -11.52, 47.69], [2.17, -10.21, 48.52], [1.07, -10.84, 46.03], [0.78, -13.64, 45.87], [4.86, -11.28, 43.57], [2.31, -10.12, 43.57], [0.99, -10.89, 41.2], [0.72, -13.68, 41.2], [4.86, -11.28, 38.83], [2.31, -10.12, 38.83], [0.99, -10.89, 36.46], [0.72, -13.68, 36.46], [4.86, -11.28, 34.1], [2.31, -10.12, 34.1], [0.99, -10.89, 31.73], [0.72, -13.68, 31.73], [4.97, -11.23, 29.25], [2.37, -10.07, 29.42], [0.39, -11.21, 27.85], [6.02, -10.55, 26.71], [6.74, -15.47, 47.69], [4.45, -14.16, 48.52], [3.35, -14.79, 46.03], [3.05, -17.59, 45.87], [7.14, -15.23, 43.57], [4.59, -14.07, 43.57], [3.27, -14.84, 41.2], [2.99, -17.63, 41.2], [7.14, -15.23, 38.83], [4.59, -14.07, 38.83], [3.27, -14.84, 36.46], [2.99, -17.63, 36.46], [7.14, -15.23, 34.1], [4.59, -14.07, 34.1], [3.27, -14.84, 31.73], [2.99, -17.63, 31.73], [7.23, -15.17, 29.26], [4.6, -14.06, 29.36], [2.65, -15.19, 27.71], [8.34, -14.6, 26.72], [-0.1, -3.62, 47.69], [-2.39, -2.31, 48.52], [-3.49, -2.95, 46.03], [-3.78, -5.75, 45.87], [0.31, -3.39, 43.57], [-2.25, -2.23, 43.57], [-3.57, -2.99, 41.2], [-3.84, -5.78, 41.2], [0.31, -3.39, 38.83], [-2.25, -2.23, 38.83], [-3.57, -2.99, 36.46], [-3.84, -5.78, 36.46], [0.31, -3.39, 34.1], [-2.25, -2.23, 34.1], [-3.57, -2.99, 31.73], [-3.84, -5.78, 31.73], [0.44, -3.31, 29.21], [-2.18, -2.21, 29.41], [-4.15, -3.36, 27.82], [-3.9, -5.87, 26.67], [2.18, -7.57, 47.69], [-0.11, -6.26, 48.52], [-1.21, -6.89, 46.03], [-1.5, -9.7, 45.87], [2.58, -7.33, 43.57], [0.03, -6.18, 43.57], [-1.29, -6.94, 41.2], [-1.56, -9.73, 41.2], [2.58, -7.33, 38.83], [0.03, -6.18, 38.83], [-1.29, -6.94, 36.46], [-1.56, -9.73, 36.46], [2.58, -7.33, 34.1], [0.03, -6.18, 34.1], [-1.29, -6.94, 31.73], [-1.56, -9.73, 31.73], [2.73, -7.25, 29.2], [0.12, -6.13, 29.44], [-1.87, -7.28, 27.89], [3.83, -6.58, 26.66]], "largest_force_eV_per_A": 0.047}, "notes_on_the_results": {"warnings": ["Alone, the slab of KPrO₂ has states deep in its gap, as a face that isn't fully reconstructed does. Its bare levels, the dipole and the work may therefore be far from a real surface's, and so may the line-up where the crystals hardly bond.", "In r²SCAN's narrower gaps the two crystals' bands overlap, so charge that passes between them may make the offsets too small."]}, "run_times": ["structure search with the learned potential PET-MAD and D3 (200 atoms): 173 s on 16 vCPUs (AMD EPYC).", "r²SCAN+rVV10 potentials and edges of a bulk crystal in our DFT code, 2 runs (2 to 4 atoms): 4 to 7 s each on 16 vCPUs (AMD EPYC).", "HSE06 band edges of a bulk crystal in our DFT code (4 atoms): 38 s on 16 vCPUs (AMD EPYC).", "HSE06 band edges of a bulk crystal in our DFT code (2 atoms): 9 s on 16 vCPUs (AMD EPYC).", "r²SCAN+rVV10 relaxation of a slab in our DFT code (200 atoms): 1,990 s on 60 vCPUs (Intel Xeon).", "r²SCAN+rVV10 single point of a slab in our DFT code (200 atoms): 497 s on 60 vCPUs (Intel Xeon).", "r²SCAN+rVV10 relaxation of a slab in our DFT code, 2 runs (80 to 120 atoms): 144 to 439 s each on 16 vCPUs (Intel Xeon).", "r²SCAN+rVV10 single point of a slab in our DFT code, 2 runs (80 to 120 atoms): 114 to 117 s each on 16 vCPUs (Intel Xeon).", "r²SCAN+rVV10 relaxation of a slab in our DFT code, with no result as it stopped with an error, 2 runs: 1,487 to 1,528 s each on 16 vCPUs (Intel Xeon).", "r²SCAN+rVV10 single point of a slab in our DFT code, with no result as it stopped with an error, 2 runs: 796 to 1,326 s each on 16 vCPUs (Intel Xeon)."]}